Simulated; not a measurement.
{"formula": "SrB2O(OH)6·2H2O", "space_group": "P-1", "property": "relaxed structure and formation energy", "method": {"name": "r²SCAN+rVV10", "program": "dft", "known_error": "On layered crystals in our tests, it missed measured formation enthalpies by 0.08 eV per atom and volumes by 1.9% on average. Its competing phases and elements may have used any of our builds. Put on one zero, their energies agreed within 0.13 meV per atom in nine of ten, but about one magnetic run in fifty ended in another state."}, "notes": ["A learned potential took the relaxation's first steps, and DFT finished it. No distortion of lower symmetry was looked for, except any that an order of spins or orbitals brings, so the crystal may be unstable against one.", "The hull is built from a list of measured and predicted phases of these elements, in the same method. Most of those were relaxed by a learned potential and then loosely by DFT, which in a few left the potential's cell as it was.", "The formation energy leaves out zero-point energy, which matters with so much hydrogen.", "A label such as H1 counts that element's sites, in the structure's order.", "Our list of phases has no other structure of this formula, so none was compared.", "The gap in r²SCAN+rVV10 is typically 20 to 30% too narrow, by our tests."], "structure": {"cell": {"a": 6.679, "b": 7.768, "c": 8.18, "alpha": 68.79, "beta": 68.06, "gamma": 73.55}, "sites": [["Sr", "2i", 0.0989, -0.0028, 0.2287], ["H", "2i", 0.0827, 0.6648, 0.6103], ["H", "2i", 0.1525, 0.2622, 0.4104], ["H", "2i", 0.1711, 0.4158, 0.0353], ["H", "2i", 0.1978, 0.6951, 0.0455], ["H", "2i", 0.2643, 0.5015, 0.2739], ["H", "2i", 0.3076, 0.4357, 0.4713], ["H", "2i", 0.3773, 0.4757, 0.6899], ["H", "2i", 0.4036, 0.9214, 0.4467], ["H", "2i", 0.4128, 0.7677, 0.7009], ["H", "2i", 0.4781, 0.1951, 0.0185], ["B", "2i", 0.1326, 0.3201, 0.8433], ["B", "2i", 0.3598, 0.994, 0.7912], ["O", "2i", 0.0162, 0.2199, 0.4369], ["O", "2i", 0.1054, 0.5999, 0.1243], ["O", "2i", 0.1646, 0.1371, 0.8216], ["O", "2i", 0.2067, 0.2995, 0.9998], ["O", "2i", 0.2436, 0.4616, 0.6784], ["O", "2i", 0.3109, 0.8862, 0.6954], ["O", "2i", 0.3638, 0.4197, 0.3457], ["O", "2i", 0.3748, 0.8685, 0.9746], ["O", "2i", 0.4356, 0.9349, 0.3164]], "relaxed_in": "r²SCAN+rVV10", "before_relaxation": {"source": "a guess, made by putting other elements into another crystal's structure, and relaxing or resizing it with learned potentials", "space_group": "P-1", "cell": {"a": 6.631, "b": 7.881, "c": 8.215, "alpha": 68.93, "beta": 68.39, "gamma": 73.53}, "sites": [["Sr", "2i", 0.0994, 0.0005, 0.228], ["H", "2i", 0.0846, 0.6656, 0.6075], ["H", "2i", 0.1501, 0.261, 0.4155], ["H", "2i", 0.1755, 0.4126, 0.0316], ["H", "2i", 0.1993, 0.6946, 0.0463], ["H", "2i", 0.2658, 0.4971, 0.275], ["H", "2i", 0.3081, 0.4315, 0.4719], ["H", "2i", 0.3746, 0.4743, 0.6896], ["H", "2i", 0.4056, 0.9197, 0.4457], ["H", "2i", 0.4142, 0.7747, 0.7002], ["H", "2i", 0.481, 0.1868, 0.0192], ["B", "2i", 0.1299, 0.3205, 0.8421], ["B", "2i", 0.3571, 0.9988, 0.7905], ["O", "2i", 0.0138, 0.2198, 0.4387], ["O", "2i", 0.1093, 0.5994, 0.1228], ["O", "2i", 0.1608, 0.1403, 0.8191], ["O", "2i", 0.2089, 0.2983, 0.9968], ["O", "2i", 0.2401, 0.46, 0.6783], ["O", "2i", 0.3108, 0.8908, 0.6945], ["O", "2i", 0.3639, 0.4143, 0.3478], ["O", "2i", 0.3719, 0.8765, 0.973], ["O", "2i", 0.438, 0.9307, 0.317]]}}, "values": {"formation_energy_eV_per_atom": -1.686, "energy_above_hull_meV_per_atom": 0, "cohesive_energy_eV_per_atom": 4.57, "band_gap_eV": 5.72, "gap_is_direct": false, "least_direct_gap_eV": 5.81, "density_g_per_cm3": 2.42, "volume_Å3_per_atom": 8.22, "magnetic_order": "none", "dimensions_of_bonding": 2, "is_polar": false, "nearest_neighbours_Å": {"H–O": 0.97, "B–O": 1.44, "Sr–O": 2.48}, "neighbours": {"Sr": "8 O (7 at 2.48 to 2.66 and 1 at 3.00 Å) [2 more O at 3.47 to 3.56 Å]", "H1, H3, H5 and H6": "1 O at 0.99 to 1.00 Å, facing 1 O at 1.66 to 1.74 Å (O–H···O 166 to 175°)", "H2, H4, H7, H8, H9 and H10": "1 O at 0.97 to 0.98 Å, facing 1 O at 1.80 to 2.00 Å (O–H···O 160 to 176°)", "B1 and B2": "4 O at 1.44 to 1.50 Å", "O1": "2 H at 0.98 and 1.00 Å (105° apart) and 2 Sr at 2.60 and 2.66 Å (Sr–O–Sr 104°)", "O2 and O5": "1 H at 0.97 to 0.98 Å and 1 B at 1.49 Å", "O3": "2 B at 1.44 and 1.46 Å (132° apart) and 2 Sr at 2.50 and 3.00 Å", "O4, O6, O8 and O9": "1 H at 0.97 to 0.99 Å, 1 B at 1.46 to 1.50 Å and 1 Sr at 2.48 to 2.54 Å", "O7": "2 H at 0.99 Å (110° apart)"}, "shortest_distances_of_other_pairs_Å": {"Sr–B": 3.11}, "lowest_mixture_of_other_formulas": [{"formula": "Sr[B(OH)4]2·2H2O", "space_group": "P2/c", "share_of_atoms": 0.909, "formation_energy_eV_per_atom": -1.611, "structure_is_by_analogy": true}, {"formula": "SrB2O3(OH)2", "space_group": "P2/c", "share_of_atoms": 0.091, "formation_energy_eV_per_atom": -2.424, "structure_is_by_analogy": true}], "energy_above_that_mixture_meV_per_atom": -1}, "notes_on_the_results": {"notes": ["Through its 8 O, Sr shares edges with 2 Sr and 3 B, and corners with 2 B. Through its 4 O, B1 shares an edge with 1 Sr, and corners with 1 Sr and 1 B (B–O–B 132°). Through its 4 O, B2 shares edges with 2 Sr, and corners with 1 Sr and 1 B (B–O–B 132°).", "The strongest bonds, judged by their lengths, form layers and separate H₂O groups, and the shortest contact between those is H–O at 1.66 Å. Between atoms other than H it is O–O at 2.65 Å.", "The formation energy is relative to fcc Sr (ferromagnetic in r²SCAN+rVV10, unlike the real metal; the moments lower that metal by about 8 meV per Sr atom), H₂ molecules, α-rhombohedral B and O₂ molecules.", "The relaxed crystal is itself among the listed phases, one built by analogy with a form of CaH₁₀B₂O₉.", "No moments survive from a start with parallel spins.", "The band gap is indirect, from the zone-boundary point k = (0, 0.5, 0.5) to Γ. The least direct gap lies at Γ. Here k is in the reciprocal axes of the conventional cell."]}, "run_times": {"relaxation_and_ground_state": ["The learned potential PET-MAD, first guess at the structure, which DFT may not use (44 atoms): 22 s on 4 vCPUs (AMD EPYC).", "r²SCAN+rVV10 single point (44 atoms, 36 k-points, spin-polarised): 18 s on 16 vCPUs (Intel Xeon).", "r²SCAN+rVV10 relaxation, 2 runs (44 atoms): 9 s (100 k-points, 2 steps) and 22 s (36 k-points, 8 steps) on 16 vCPUs.", "r²SCAN+rVV10 single point with band energies, 2 runs (44 atoms, 36 k-points): 10 s (bands at 125 k-points) and 10 s (bands at 30 k-points) on 16 vCPUs.", "Together these used 20 vCPU-minutes."]}}